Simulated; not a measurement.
{"subject": "Diffusion of S in place of Al, with one Al vacancy, along the Σ3 (112)[1-10] symmetric tilt boundary of RhAl (CsCl type)", "series": ["Vacancies, alone or with a guest, diffusing along the Σ3 (112)[1-10] symmetric tilt boundary of RhAl (CsCl type), in which the moving element changes", "Diffusion of S in place of Al, with one Al vacancy, along grain boundaries of RhAl (CsCl type), in which the boundary changes"], "method": "Plane-wave PAW r²SCAN, at a cutoff of 450 eV, with no spin–orbit coupling, zero-point energy, tunnelling or entropy. The periodic cell has 192 sites and one defect, 9.9 Å from its images. Its size is fixed, as are the atoms at its second boundary, 14.8 Å away. The perfect crystal's cell has 128 sites, and meshes that are about as dense. A learned potential proposed the defect's forms and the hops between them, some of several atoms at once, within about 4.5 Å of the boundary. An optimiser of ours then relaxed on r²SCAN's forces the forms that might be lowest, and the forms and saddles of the lowest routes, aiming at 0.03 eV/Å, on 4 k-points and with a Gaussian smearing of 0.25 eV. Those runs had no spin. It passed by those of the host's hops that the potential, corrected by the case's DFT results, put about 0.3 eV or more under their route's top. Hops in which atoms pass from site to site in a ring round the cell, or that take an antisite about half its width from the rest of the defect, were left out. Each relaxed hop was traced from end to end, in steps that move no atom by more than about 1 Å, so a short one may have no points but its ends and its top. No frequencies were calculated. Each energy is a single point on 22 k-points, with a search for lower electronic states, extrapolated from a smearing of 0.15 eV. There the program solves a few k-points and interpolates to the rest, and the search's trials take a coarser mesh. The other methods are such single points on r²SCAN's deciding structures, on 22 k-points, scaled to their own volume of RhAl: PBEsol (360 eV, lengths × 0.9977) and RPBE (360 eV, lengths × 1.0142). Lengths, charges and moments are r²SCAN's. A route is a chain of hops that carries S on without end, at least partly along the named direction, and its migration barrier is its highest point over that defect's lowest form. A guest and its vacancy or extra atom travel together, within about half the cell's width, so routes on which they part are left out. Of the host's atoms only Al was sent from site to site, so forms and routes with antisites weren't sought, though any that turned up count. They could raise or lower the barrier. Each migration barrier counts from the lowest state in its own cell, so where the boundary binds the mover it can have a higher one than the crystal and still carry more.", "known_errors": "In random cases without a gap, a second search, twice as hard and on another potential, changed the easiest direction's value by 0.03 eV on average (2% of the mean value), and by over 0.1 eV in 4 of 32, and the other direction's by 0.02 eV on average (1% of the mean value), and by over 0.1 eV in 3 of 32. In tests, mostly of metals' grain boundaries, a new search in a cell of about twice the area changed the easiest direction's value by 0.15 eV on average (8% of the mean value), and by over 0.1 eV in 7 of 12, and the other direction's by 0.13 eV on average (6% of the mean value), and by over 0.1 eV in 3 of 11. One ordered boundary or interface at 0 K isn't a real one, which is more disordered and has many routes. ", "lab_check": "Too few measurements could be compared to pass or fail our migration barriers in conducting compounds. The mean error of r²SCAN was 1.56 eV for 3 loosely measured activation energies of guests in films of TiN (205% of their size, with all of ours too high). Such measurements disagree widely, and a film may have open gaps between its grains.", "clean_boundary": {"method": "r²SCAN", "crystal": "CsCl type", "sigma": 3, "disorientation_deg": 60.0, "energy_J_m2": 0.646, "excess_volume_A": 0.18, "work_of_separation_J_m2": 3.93, "roomiest_hole_radius_A": 1.9, "roomiest_hole_radius_in_the_bulk_A": 1.67, "repeat_in_coincidence_cells": 1, "found_by": "A search of 1,212 trials on interatomic potentials, ranked by the learned PET-MAD, varied the grains' slide, the boundary's number of atoms and its repeat, at the crystal's composition. r²SCAN relaxed the lowest candidates, and this is the lowest of those that ended soundly, or the simplest that ties with it."}, "doubts": ["Some of these results are doubtful; see the notes after them."], "in_the_perfect_crystal": [{"defect": "S in place of Al, with one Al vacancy", "searched": {"PET-MAD": {"starts": 20, "forms": 4, "paths": 5}, "r²SCAN": {"forms": 2, "paths": 2}}, "forms": [{"form": "A", "S": {"neighbours_A": {"Rh": [2.31, 2.31, 2.31, 2.31]}, "next_atom_beyond_those_A": 2.97, "Voronoi_volume_A3": 14.2, "from_the_nearest_Al_site_A": 0.54, "Bader_charge_e": -0.4}, "emptiest_Al_site_before_it_was_emptied": {"neighbours_A": {"Rh": [2.58, 2.58, 2.58, 2.58, 2.58, 2.58, 2.58, 2.58], "Al": [2.98, 2.98, 2.98, 2.98, 2.98, 2.98]}, "next_atom_beyond_those_A": 4.21, "Voronoi_volume_A3": 13.2}, "nearest_atom_to_that_site_now_A": 2.44, "S_to_that_A": 2.44, "over_the_lowest_form_eV": {"r²SCAN": 0.0}}, {"form": "B", "S": {"neighbours_A": {"Rh": [2.33, 2.33, 2.41, 2.41]}, "next_atom_beyond_those_A": 2.65, "Voronoi_volume_A3": 13.3, "from_the_nearest_Al_site_A": 0.41, "Bader_charge_e": -0.52}, "emptiest_Al_site_before_it_was_emptied": {"neighbours_A": {"Rh": [2.58, 2.58, 2.58, 2.58, 2.58, 2.58, 2.58, 2.58], "Al": [2.98, 2.98, 2.98, 2.98, 2.98, 2.98]}, "next_atom_beyond_those_A": 4.21, "Voronoi_volume_A3": 13.2}, "nearest_atom_to_that_site_now_A": 2.59, "S_to_that_A": 3.88, "over_the_lowest_form_eV": {"r²SCAN": 0.57}}], "main_hops": [{"hop": 1, "between_forms": ["A", "A"], "atoms_that_move_A": [["S", 1.9]], "S_at_the_top": {"neighbours_A": {"Rh": [2.23, 2.23, 2.23, 2.23]}, "next_atom_beyond_those_A": 3.32, "Voronoi_volume_A3": 16.5, "Bader_charge_e": -0.45}, "top_over_its_two_ends_eV": {"r²SCAN": [0.68, 0.68]}, "top_over_the_lowest_form_eV": {"r²SCAN": 0.68}}, {"hop": 2, "between_forms": ["A", "B"], "atoms_that_move_A": [["Al", 2.88]], "Al_at_the_top": {"neighbours_A": {"Rh": [2.32, 2.33, 2.35, 2.35], "S": [2.46]}, "next_atom_beyond_those_A": 3.24, "Voronoi_volume_A3": 16.6, "Bader_charge_e": 2.1}, "top_over_its_two_ends_eV": {"r²SCAN": [2.12, 1.55]}, "top_over_the_lowest_form_eV": {"r²SCAN": 2.12}}], "lowest_route_in_any_direction": {"hops_in_a_repeat": 5, "repeat_A": 2.98, "highest_hop": 2, "migration_barrier_eV": {"r²SCAN": 2.12, "PBEsol": 2.12, "RPBE": 1.87}}}], "at_the_boundary": [{"defect": "S in place of Al, with one Al vacancy", "searched": {"PET-MAD": {"starts": 76, "forms": 55, "paths": 144}, "r²SCAN": {"forms": 16, "paths": 14, "further_tops_looked_at": 5}}, "forms": [{"form": "A", "S": {"height_A": 0.0, "neighbours_A": {"Rh": [2.33, 2.33, 2.34, 2.34]}, "next_atom_beyond_those_A": 3.09, "Voronoi_volume_A3": 17.4, "from_the_nearest_Al_site_A": 1.46, "Bader_charge_e": -0.4}, "emptiest_Al_site_before_it_was_emptied": {"height_A": 1.34, "neighbours_A": {"Rh": [2.56, 2.56, 2.56, 2.57, 2.6, 2.64, 2.64], "Al": [2.68, 2.93, 2.93, 2.96, 3.03, 3.03]}, "next_atom_beyond_those_A": 3.73, "Voronoi_volume_A3": 13.7}, "nearest_atom_to_that_site_now_A": 1.46, "S_to_that_A": 1.46, "over_the_lowest_form_eV": {"r²SCAN": 0.0}}, {"form": "B", "S": {"height_A": 0.26, "neighbours_A": {"Rh": [2.32, 2.37, 2.5, 2.51, 2.65, 2.85], "Al": [2.74]}, "next_atom_beyond_those_A": 2.97, "Voronoi_volume_A3": 14.2, "from_the_nearest_Al_site_A": 0.4, "Bader_charge_e": -0.51}, "emptiest_Al_site_before_it_was_emptied": {"height_A": 1.34, "neighbours_A": {"Rh": [2.56, 2.56, 2.56, 2.57, 2.6, 2.64, 2.64], "Al": [2.68, 2.93, 2.93, 2.96, 3.03, 3.03]}, "next_atom_beyond_those_A": 3.73, "Voronoi_volume_A3": 13.7}, "nearest_atom_to_that_site_now_A": 2.39, "S_to_that_A": 3.89, "over_the_lowest_form_eV": {"r²SCAN": 1.02}}, {"form": "C", "S": {"height_A": 1.14, "neighbours_A": {"Rh": [2.29, 2.32, 2.43, 2.67], "Al": [2.46, 2.62]}, "next_atom_beyond_those_A": 2.97, "Voronoi_volume_A3": 14.0, "from_the_nearest_Al_site_A": 0.57, "Bader_charge_e": -0.8}, "emptiest_Al_site_before_it_was_emptied": {"height_A": 0.0, "neighbours_A": {"Rh": [2.57, 2.59, 2.65, 2.65, 2.66, 2.66, 2.66, 2.66], "Al": [3.03, 3.03, 3.03, 3.03, 3.03, 3.03]}, "next_atom_beyond_those_A": 4.21, "Voronoi_volume_A3": 14.2}, "nearest_atom_to_that_site_now_A": 2.53, "S_to_that_A": 3.71, "over_the_lowest_form_eV": {"r²SCAN": 1.18}}, {"form": "D", "S": {"height_A": 1.29, "neighbours_A": {"Rh": [2.3, 2.44, 2.63, 2.75], "Al": [2.45, 2.49, 2.79]}, "next_atom_beyond_those_A": 3.02, "Voronoi_volume_A3": 15.7, "from_the_nearest_Al_site_A": 1.81, "Bader_charge_e": -0.95}, "antisites": ["Rh on Al, 4.2 Å from the empty site"], "atoms_between_sites": ["S"], "element_of_the_empty_site": "Al", "emptiest_Al_site_before_it_was_emptied": {"height_A": 2.48, "neighbours_A": {"Rh": [2.53, 2.53, 2.57, 2.59, 2.62, 2.62, 2.62, 2.62], "Al": [2.93, 2.93, 2.99, 2.99, 3.01, 3.03]}, "next_atom_beyond_those_A": 4.21, "Voronoi_volume_A3": 13.3}, "nearest_atom_to_that_site_now_A": 0.51, "S_to_that_A": 2.77, "host_atoms_well_off_their_sites": 1, "over_the_lowest_form_eV": {"r²SCAN": 1.74}}, {"form": "E", "S": {"height_A": 1.02, "neighbours_A": {"Rh": [2.18, 2.24, 2.31, 2.62], "Al": [2.53, 2.59]}, "next_atom_beyond_those_A": 2.83, "Voronoi_volume_A3": 12.6, "from_the_nearest_Al_site_A": 2.35, "Bader_charge_e": -0.82}, "antisites": ["Rh on Al, 2.6 Å from the empty site", "Rh on Al, 2.6 Å from the empty site", "S on Rh, 2.9 Å from the empty site"], "element_of_the_empty_site": "Rh", "emptiest_Al_site_before_it_was_emptied": {"height_A": 1.34, "neighbours_A": {"Rh": [2.56, 2.56, 2.56, 2.57, 2.6, 2.64, 2.64], "Al": [2.68, 2.93, 2.93, 2.96, 3.03, 3.03]}, "next_atom_beyond_those_A": 3.73, "Voronoi_volume_A3": 13.7}, "nearest_atom_to_that_site_now_A": 0.66, "S_to_that_A": 2.87, "host_atoms_well_off_their_sites": 2, "over_the_lowest_form_eV": {"r²SCAN": 2.45}}], "main_hops": [{"hop": 1, "between_forms": ["B", "C"], "atoms_that_move_A": [["S", 3.35]], "S_at_the_top": {"height_A": 0.04, "neighbours_A": {"Rh": [2.11, 2.12, 2.16], "Al": [2.51, 2.63, 2.72]}, "next_atom_beyond_those_A": 3.43, "Voronoi_volume_A3": 15.6, "Bader_charge_e": -0.77}, "top_over_its_two_ends_eV": {"r²SCAN": [1.62, 1.46]}, "top_over_the_lowest_form_eV": {"r²SCAN": 2.64}}, {"hop": 2, "between_forms": ["one that isn't listed", "E"], "atoms_that_move_A": [["Rh", 2.12], ["S", 0.95]], "S_at_the_top": {"height_A": 1.03, "neighbours_A": {"Rh": [2.21, 2.33, 2.35, 2.42], "Al": [2.47, 2.48]}, "next_atom_beyond_those_A": 3.02, "Voronoi_volume_A3": 13.1, "Bader_charge_e": -0.85}, "top_over_the_lowest_form_eV": {"r²SCAN": 3.06}}, {"hop": 3, "between_forms": ["E", "D"], "atoms_that_move_A": [["Rh", 2.31], ["S", 1.09]], "S_at_the_top": {"height_A": 1.03, "neighbours_A": {"Rh": [2.26, 2.27, 2.33], "Al": [2.53, 2.65, 2.78]}, "next_atom_beyond_those_A": 2.86, "Voronoi_volume_A3": 13.6, "Bader_charge_e": -0.84}, "top_over_its_two_ends_eV": {"r²SCAN": [0.62, 1.34]}, "top_over_the_lowest_form_eV": {"r²SCAN": 3.08}}], "lowest_route_along_[1-10]": {"hops_in_a_repeat": 6, "repeat_A": {"[1-10]": 4.21, "[11-1]": 0.0}, "highest_hop": 1, "migration_barrier_eV": {"r²SCAN": 2.64, "PBEsol": 2.75, "RPBE": 2.39}}, "lowest_route_along_[11-1]": {"hops_in_a_repeat": 12, "repeat_A": {"[1-10]": 0.0, "[11-1]": 5.16}, "highest_hop": 3, "migration_barrier_eV": {"r²SCAN": 3.08, "PBEsol": 2.75, "RPBE": 2.7}}}], "result": {"in the perfect crystal": {"migration_barrier_eV": {"r²SCAN": 2.12, "PBEsol": 2.12, "RPBE": 1.87}}, "along [1-10]": {"migration_barrier_eV": {"r²SCAN": 2.64, "PBEsol": 2.75, "RPBE": 2.39}}, "along [11-1]": {"migration_barrier_eV": {"r²SCAN": 3.08, "PBEsol": 2.75, "RPBE": 2.7}}, "segregation_energy_eV_negative_if_bound": {"r²SCAN": -1.18, "PBEsol": -0.99, "RPBE": -0.98}, "easiest_top_over_the_lowest_state_in_the_perfect_crystal_eV": {"r²SCAN": 1.46, "PBEsol": 1.75, "RPBE": 1.41}, "easiest_direction_less_the_perfect_crystal_eV": {"r²SCAN": 0.52, "PBEsol": 0.63, "RPBE": 0.51}, "agreement": "The methods agree on the sign. In r²SCAN, PBEsol and RPBE the migration barrier is higher along the boundary. They span 0.12 eV, or 19% of the largest.", "with_the_segregation_energy_counted": {"about": "That difference plus the segregation energy is the change in the activation energy of the flux that this defect carries, while it's dilute and in equilibrium with the perfect crystal. A strongly bound one soon fills its sites, and then gains less. Another defect may carry more.", "easiest_direction_less_the_perfect_crystal_eV": {"r²SCAN": -0.66, "PBEsol": -0.37, "RPBE": -0.46}, "agreement": "The methods agree on the sign. In r²SCAN, PBEsol and RPBE that flux has a lower activation energy along the boundary. They span 0.29 eV, or 44% of the largest."}, "log10_rates": {"about": "The common logarithm of (kT/h) exp(−E/kT), per second, with that migration barrier as E. The prefactor is assumed, and entropies and correlation are left out, so it may be off by a few powers of ten. It's for a defect that is already there.", "at_100_C": {"easiest direction": {"r²SCAN": -22.8, "PBEsol": -24.3, "RPBE": -19.4, "spread": 4.9}, "perfect crystal": {"r²SCAN": -15.7, "PBEsol": -15.7, "RPBE": -12.4, "spread": 3.3}}, "at_400_C": {"easiest direction": {"r²SCAN": -6.6, "PBEsol": -7.4, "RPBE": -4.7, "spread": 2.7}, "perfect crystal": {"r²SCAN": -2.7, "PBEsol": -2.7, "RPBE": -0.9, "spread": 1.8}}}}, "structures": {"of": "S in place of Al, with one Al vacancy, at the boundary, relaxed in r²SCAN", "cell_A": [[8.4246, 5.159, 0.0], [-8.4246, 5.159, 0.0], [0.0, 0.0, 29.5467]], "boundary_at_z_A": 14.77, "symbols": "Rh Rh Rh Rh Rh Rh Rh Rh Rh Rh Rh Rh Al Al Al Al Al Al Al Al Al Al Al Al Rh Rh Rh Rh Rh Rh Rh Rh Rh Rh Rh Rh Rh Rh Rh Rh Rh Rh Rh Rh Rh Rh Rh Rh Rh Rh Rh Rh Rh Rh Rh Rh Rh Rh Rh Rh Rh Rh Rh Rh Rh Rh Rh Rh Rh Rh Rh Rh Rh Rh Rh Rh Rh Rh Rh Rh Rh Rh Rh Rh Rh Rh Rh Rh Rh Rh Rh Rh Rh Rh Rh Rh Rh Rh Rh Rh Rh Rh Rh Rh Rh Rh Rh Rh Al Al Al Al Al Al Al Al Al Al Al Al Al Al Al Al Al Al Al Al Al Al Al Al Al Al Al Al Al Al Al Al Al Al Al Al Al Al Al Al Al Al Al Al Al Al Al Al Al Al Al Al Al Al Al Al Al Al Al Al Al Al Al Al Al Al Al Al Al Al Al Al Al Al Al Al Al Al Al Al Al Al S", "lowest_form_A": [[-2.11, 7.79, 0.0], [-4.21, 9.49, 1.37], [-4.21, 9.49, 28.17], [2.11, 2.63, 0.0], [0.0, 4.33, 1.37], [0.0, 4.33, 28.17], [2.11, 7.79, 0.0], [0.0, 9.49, 1.37], [0.0, 9.49, 28.17], [6.32, 7.79, 0.0], [4.21, 9.49, 1.37], [4.21, 9.49, 28.17], [-2.11, 5.2, 0.0], [-4.21, 6.93, 1.34], [-4.21, 6.93, 28.21], [2.11, 0.04, 0.0], [0.0, 1.77, 1.34], [0.0, 1.77, 28.21], [2.11, 5.2, 0.0], [0.0, 6.93, 1.34], [0.0, 6.93, 28.21], [6.32, 5.2, 0.0], [4.21, 6.93, 1.34], [4.21, 6.93, 28.21], [-2.1, 6.06, 2.51], [-4.21, 7.75, 3.78], [-2.1, 9.47, 4.96], [-4.21, 6.02, 6.18], [-2.1, 7.74, 7.4], [-4.21, 9.46, 8.61], [-2.08, 6.0, 9.82], [-4.2, 7.72, 11.01], [-2.09, 9.43, 12.27], [-4.21, 6.07, 13.4], [-1.88, 7.62, 14.77], [-4.21, 6.07, 16.14], [-2.09, 9.43, 17.27], [-4.2, 7.72, 18.54], [-2.08, 6.0, 19.73], [-4.21, 9.46, 20.94], [-2.1, 7.74, 22.15], [-4.21, 6.02, 23.36], [-2.1, 9.47, 24.59], [-4.21, 7.75, 25.77], [-2.1, 6.06, 27.04], [2.11, 0.9, 2.51], [0.0, 2.59, 3.78], [2.11, 4.31, 4.96], [0.0, 0.86, 6.18], [2.11, 2.58, 7.4], [0.01, 4.3, 8.6], [2.1, 0.84, 9.82], [-0.01, 2.56, 11.0], [2.11, 4.27, 12.27], [-0.01, 0.83, 13.4], [1.91, 2.46, 14.77], [-0.01, 0.84, 16.14], [2.11, 4.27, 17.27], [-0.01, 2.56, 18.55], [2.1, 0.84, 19.73], [0.01, 4.3, 20.94], [2.11, 2.58, 22.15], [0.0, 0.86, 23.37], [2.11, 4.31, 24.59], [0.0, 2.59, 25.77], [2.11, 0.9, 27.03], [2.11, 6.05, 2.51], [0.0, 7.75, 3.78], [2.11, 9.47, 4.96], [0.0, 6.02, 6.18], [2.11, 7.74, 7.38], [-0.0, 9.46, 8.6], [2.12, 6.01, 9.81], [0.02, 7.72, 11.0], [2.13, 9.44, 12.26], [0.02, 5.99, 13.4], [2.11, 7.71, 14.77], [0.02, 5.99, 16.14], [2.12, 9.44, 17.29], [0.02, 7.72, 18.55], [2.12, 6.01, 19.73], [-0.0, 9.46, 20.94], [2.11, 7.74, 22.16], [0.0, 6.02, 23.37], [2.11, 9.47, 24.59], [0.0, 7.75, 25.77], [2.11, 6.05, 27.03], [6.32, 6.05, 2.51], [4.21, 7.75, 3.78], [6.32, 9.47, 4.96], [4.22, 6.02, 6.18], [6.32, 7.74, 7.38], [4.22, 9.46, 8.6], [6.31, 6.01, 9.81], [4.22, 7.73, 10.99], [6.31, 9.44, 12.26], [4.22, 6.06, 13.42], [6.34, 7.71, 14.77], [4.22, 6.06, 16.12], [6.31, 9.44, 17.29], [4.22, 7.73, 18.56], [6.31, 6.01, 19.73], [4.22, 9.46, 20.95], [6.32, 7.74, 22.16], [4.22, 6.02, 23.37], [6.32, 9.47, 24.59], [4.21, 7.75, 25.77], [6.32, 6.05, 27.04], [-2.11, 8.62, 2.48], [-4.21, 5.18, 3.73], [-2.1, 6.89, 4.95], [-4.21, 8.61, 6.19], [-2.1, 5.16, 7.39], [-4.21, 6.88, 8.64], [-2.11, 8.59, 9.85], [-4.2, 10.27, 11.12], [-2.09, 6.89, 12.27], [-2.14, 10.26, 14.77], [-2.09, 6.89, 17.27], [-4.21, 10.27, 18.43], [-2.11, 8.59, 19.7], [-4.21, 6.88, 20.91], [-2.1, 5.16, 22.15], [-4.21, 8.61, 23.36], [-2.1, 6.89, 24.6], [-4.21, 5.18, 25.82], [-2.11, 8.62, 27.06], [2.11, 3.46, 2.48], [0.0, 0.02, 3.73], [2.11, 1.73, 4.95], [0.01, 3.45, 6.18], [2.11, 0.0, 7.39], [0.0, 1.71, 8.6], [2.12, 3.43, 9.85], [0.04, 5.13, 11.06], [2.11, 1.73, 12.27], [-0.01, 3.41, 13.42], [2.16, 5.1, 14.77], [-0.01, 3.41, 16.13], [2.11, 1.73, 17.27], [0.04, 5.13, 18.49], [2.12, 3.43, 19.7], [-0.0, 1.71, 20.94], [2.11, 0.0, 22.15], [0.01, 3.45, 23.36], [2.11, 1.73, 24.6], [0.0, 0.02, 25.82], [2.11, 3.46, 27.06], [2.11, 8.62, 2.48], [0.0, 5.18, 3.73], [2.11, 6.89, 4.95], [0.0, 8.61, 6.18], [2.11, 5.16, 7.39], [0.01, 6.87, 8.6], [2.11, 8.59, 9.83], [-0.02, 10.29, 11.06], [2.12, 6.86, 12.3], [0.02, 8.57, 13.42], [2.09, 10.24, 14.77], [0.02, 8.57, 16.13], [2.12, 6.86, 17.25], [-0.02, 10.29, 18.49], [2.11, 8.59, 19.72], [0.01, 6.87, 20.94], [2.11, 5.16, 22.15], [0.0, 8.61, 23.36], [2.11, 6.89, 24.6], [0.0, 5.18, 25.82], [2.11, 8.62, 27.06], [6.32, 8.62, 2.48], [4.21, 5.18, 3.73], [6.32, 6.89, 4.95], [4.22, 8.61, 6.18], [6.32, 5.16, 7.39], [4.22, 6.87, 8.6], [6.32, 8.59, 9.83], [4.22, 10.32, 11.04], [6.32, 6.86, 12.3], [4.22, 8.56, 13.43], [6.35, 10.24, 14.77], [4.22, 8.56, 16.11], [6.32, 6.86, 17.25], [4.22, 10.32, 18.51], [6.32, 8.59, 19.72], [4.22, 6.87, 20.94], [6.32, 5.16, 22.15], [4.22, 8.61, 23.37], [6.32, 6.89, 24.6], [4.21, 5.18, 25.82], [6.32, 8.62, 27.06], [-4.2, 7.96, 14.77]], "top_of_the_easiest_route_A": [[-2.11, 7.79, 0.0], [-4.21, 9.49, 1.37], [-4.21, 9.49, 28.17], [2.11, 2.63, 0.0], [0.0, 4.33, 1.37], [0.0, 4.33, 28.17], [2.11, 7.79, 0.0], [0.0, 9.49, 1.37], [0.0, 9.49, 28.17], [6.32, 7.79, 0.0], [4.21, 9.49, 1.37], [4.21, 9.49, 28.17], [-2.11, 5.2, 0.0], [-4.21, 6.93, 1.34], [-4.21, 6.93, 28.21], [2.11, 0.04, 0.0], [0.0, 1.77, 1.34], [0.0, 1.77, 28.21], [2.11, 5.2, 0.0], [0.0, 6.93, 1.34], [0.0, 6.93, 28.21], [6.32, 5.2, 0.0], [4.21, 6.93, 1.34], [4.21, 6.93, 28.21], [-2.1, 6.05, 2.51], [-4.21, 7.75, 3.77], [-2.1, 9.47, 4.95], [-4.21, 6.02, 6.16], [-2.1, 7.74, 7.37], [-4.21, 9.46, 8.59], [-2.1, 6.02, 9.79], [-4.2, 7.73, 10.98], [-2.08, 9.45, 12.2], [-4.22, 6.04, 13.39], [-2.12, 7.75, 14.77], [-4.2, 6.01, 16.16], [-2.08, 9.45, 17.35], [-4.2, 7.73, 18.56], [-2.1, 6.02, 19.75], [-4.21, 9.46, 20.95], [-2.1, 7.74, 22.17], [-4.21, 6.02, 23.38], [-2.1, 9.47, 24.6], [-4.21, 7.75, 25.77], [-2.1, 6.05, 27.04], [2.11, 0.9, 2.51], [0.0, 2.59, 3.77], [2.11, 4.31, 4.95], [0.0, 0.86, 6.17], [2.11, 2.58, 7.38], [0.0, 4.3, 8.6], [2.12, 0.85, 9.79], [0.01, 2.54, 11.01], [2.12, 4.28, 12.26], [0.2, 0.69, 13.28], [2.21, 2.53, 14.82], [0.2, 0.72, 16.26], [2.1, 4.26, 17.28], [0.0, 2.56, 18.51], [2.11, 0.86, 19.76], [0.0, 4.3, 20.95], [2.11, 2.58, 22.17], [0.0, 0.86, 23.38], [2.11, 4.31, 24.6], [0.0, 2.59, 25.77], [2.11, 0.9, 27.04], [2.11, 6.05, 2.51], [0.0, 7.75, 3.77], [2.11, 9.47, 4.95], [0.0, 6.02, 6.16], [2.11, 7.74, 7.36], [0.01, 9.45, 8.57], [2.1, 6.0, 9.8], [0.01, 7.7, 10.97], [2.11, 9.41, 12.16], [0.01, 6.01, 13.39], [2.01, 7.69, 14.78], [0.01, 5.98, 16.14], [2.1, 9.41, 17.38], [0.01, 7.7, 18.56], [2.11, 6.0, 19.73], [0.01, 9.45, 20.98], [2.11, 7.74, 22.18], [0.0, 6.02, 23.38], [2.11, 9.47, 24.6], [0.0, 7.75, 25.78], [2.11, 6.05, 27.04], [6.32, 6.06, 2.51], [4.22, 7.75, 3.77], [6.32, 9.47, 4.95], [4.22, 6.02, 6.16], [6.32, 7.74, 7.38], [4.22, 9.46, 8.58], [6.31, 6.02, 9.79], [4.22, 7.71, 10.96], [6.27, 9.48, 12.23], [4.19, 6.07, 13.4], [5.81, 8.15, 14.78], [4.17, 6.04, 16.14], [6.31, 9.45, 17.3], [4.22, 7.72, 18.58], [6.32, 6.02, 19.76], [4.22, 9.46, 20.97], [6.32, 7.74, 22.17], [4.22, 6.02, 23.38], [6.32, 9.47, 24.6], [4.21, 7.75, 25.78], [6.32, 6.06, 27.04], [-2.11, 8.62, 2.48], [-4.21, 5.18, 3.72], [-2.1, 6.89, 4.94], [-4.21, 8.61, 6.18], [-2.1, 5.16, 7.38], [-4.2, 6.88, 8.59], [-2.1, 8.6, 9.83], [-4.22, 10.31, 11.07], [-2.09, 6.89, 12.28], [-4.17, 8.64, 13.44], [-4.16, 8.62, 16.1], [-2.09, 6.88, 17.25], [-4.21, 10.31, 18.48], [-2.1, 8.6, 19.72], [-4.2, 6.88, 20.96], [-2.1, 5.16, 22.16], [-4.21, 8.61, 23.37], [-2.1, 6.89, 24.6], [-4.21, 5.18, 25.82], [-2.11, 8.62, 27.07], [2.11, 3.46, 2.48], [0.0, 0.02, 3.73], [2.11, 1.73, 4.94], [0.0, 3.45, 6.18], [2.12, 0.0, 7.38], [0.0, 1.72, 8.62], [2.1, 3.43, 9.84], [-0.01, 5.09, 11.1], [2.15, 1.77, 12.28], [2.1, 5.1, 14.73], [0.0, 3.45, 15.95], [2.18, 1.73, 17.29], [-0.01, 5.13, 18.49], [2.11, 3.43, 19.71], [0.0, 1.72, 20.94], [2.11, 0.0, 22.17], [0.0, 3.45, 23.37], [2.11, 1.73, 24.6], [0.0, 0.02, 25.82], [2.11, 3.46, 27.07], [2.11, 8.62, 2.48], [0.0, 5.18, 3.72], [2.11, 6.88, 4.94], [0.0, 8.6, 6.16], [2.11, 5.16, 7.38], [0.0, 6.86, 8.59], [2.12, 8.58, 9.79], [-0.0, 10.28, 10.95], [2.11, 6.85, 12.28], [-0.03, 8.51, 13.41], [2.18, 10.26, 14.77], [-0.04, 8.53, 16.11], [2.11, 6.85, 17.26], [-0.0, 10.28, 18.58], [2.12, 8.58, 19.75], [0.0, 6.87, 20.96], [2.11, 5.16, 22.16], [0.0, 8.6, 23.39], [2.11, 6.88, 24.61], [0.0, 5.18, 25.82], [2.11, 8.62, 27.07], [6.32, 8.62, 2.48], [4.21, 5.18, 3.72], [6.32, 6.89, 4.94], [4.22, 8.61, 6.17], [6.32, 5.16, 7.38], [4.21, 6.87, 8.58], [6.34, 8.6, 9.85], [4.23, 10.31, 11.03], [6.34, 6.91, 12.31], [4.03, 8.62, 13.34], [6.37, 10.48, 14.73], [4.02, 8.6, 16.2], [6.3, 6.87, 17.24], [4.23, 10.3, 18.52], [6.33, 8.6, 19.7], [4.21, 6.87, 20.96], [6.32, 5.16, 22.17], [4.22, 8.61, 23.38], [6.32, 6.89, 24.6], [4.21, 5.18, 25.82], [6.32, 8.62, 27.07], [-1.08, 11.86, 14.73]]}, "notes_on_the_results": {"doubts": ["For S in place of Al, with one Al vacancy, at the boundary: its route along [11-1] passes a form with an atom on another element's site, and such routes weren't sought systematically."]}, "run_times": ["search for forms and paths on the learned potential PET-MAD, 2 runs (191 atoms): 38 to 1,689 s each on 16 vCPUs (AMD EPYC, AMD EPYC 9755).", "r²SCAN relaxations of forms, paths and saddles in the DFT code, 22 runs (127 to 191 atoms): 177 to 4,022 s each on 8 vCPUs (AMD EPYC, Intel Xeon).", "search for forms and paths on the learned potential PET-MAD, 12 runs (127 to 191 atoms): 2 to 1,571 s each on 8 vCPUs (AMD EPYC, AMD EPYC 9755, Intel Xeon).", "r²SCAN relaxations of forms, paths and saddles in the DFT code, 17 runs (191 atoms): 11 to 33 s each on one H100.", "force constants on the learned potential PET-MAD, from which DFT's optimiser starts, 15 runs (191 atoms): 44 to 109 s each on 8 vCPUs (AMD EPYC 9755).", "r²SCAN single point, with a search for lower electronic states, in the DFT code, 12 runs (127 to 191 atoms): 32 to 83 s each on one H100.", "PBEsol stresses of the perfect crystal, for its lattice, in the DFT code (2 atoms): 10 s on 16 vCPUs (AMD EPYC).", "PBEsol single point, with a search for lower electronic states, in the DFT code, 6 runs (127 to 191 atoms): 20 to 25 s each on one H100.", "RPBE stresses of the perfect crystal, for its lattice, in the DFT code (2 atoms): 8 s on 16 vCPUs (AMD EPYC).", "RPBE single point, with a search for lower electronic states, in the DFT code, 6 runs (127 to 191 atoms): 19 to 35 s each on one H100.", "r²SCAN single point, with a search for lower electronic states, in the DFT code, 2 runs (128 to 192 atoms): 207 to 923 s each on 16 vCPUs (AMD EPYC).", "PBEsol single point, with a search for lower electronic states, in the DFT code, 2 runs (128 to 192 atoms): 87 to 437 s each on 16 vCPUs (AMD EPYC).", "RPBE single point, with a search for lower electronic states, in the DFT code, 2 runs (128 to 192 atoms): 80 to 378 s each on 16 vCPUs (AMD EPYC)."]}